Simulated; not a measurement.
{"series": "Core-level shifts of Si in Hf₀.₅Zr₀.₅O₂ in hafnia's polar orthorhombic form, with Hf and Zr in alternate (001) planes", "what_changes": "its site, its partner and the charge", "about": "These values are gathered from the members' own records, and the series may have further members that aren't given here. A pair of members is compared in the methods that have both. The methods disagree on it if two put it in opposite orders, each by more than any stated margin, and it's otherwise too close to tell if one is within that margin. Signs are counted likewise. A percentage is null where the mean size is within the margin. Agreement between methods doesn't show that they're right.", "quantities": [{"quantity": "its Si 2p shift, against the line of Si_Hf(0) in the same crystal, in eV", "methods_and_checks": ["Each is a ΔSCF shift in VASP, with a whole core hole, on r²SCAN's structure in a cell of 144 sites, and is positive for a higher binding energy. A small v is a vacancy. This method missed its lab check: r²SCAN's shifts of hosts' atoms were a mean 56% off those measured for the same bonds at surfaces, at interfaces and in films, mostly too large at charged defects and too small at neutral ones, and its shifts of guests were 89% off. That of Si–H in silicon had the wrong sign, and no metal's line was checked. In our tests on a few gas molecules, the frozen core of this PAW file for Si made Si 2p shifts about 10% larger than all-electron ΔSCF's in PySCF with bonds to F or Cl, and about 20% with bonds to O."], "members": [{"member": "Al_Hf–Si_Hf(-1)", "note": "The Si has 4 O at 1.64 to 1.69 Å.", "r²SCAN": -0.44, "HSE06": -0.47, "PBEsol": -0.42}, {"member": "Al_Zr–Si_Hf(-1)", "note": "The Si has 5 O at 1.72 to 1.87 Å.", "r²SCAN": -0.22, "HSE06": -0.26, "PBEsol": -0.22}, {"member": "C_O–Si_Hf(+2)", "note": "The Si has 4 O at 1.69 to 1.90 Å and 1 C at 1.87 Å. The empty site of O is of kind 1 of 4, which has 2 Hf at 2.12 to 2.24 Å and 2 Zr at 2.15 to 2.26 Å in the perfect crystal.", "r²SCAN": -0.52, "HSE06": -0.53, "PBEsol": -0.46}, {"member": "C_O–Si_Hf(-2)", "note": "The Si has 3 O at 1.68 to 1.71 Å and 1 C at 1.82 Å. The site of O that holds C is of kind 2 of 4, which has 2 Hf at 2.13 to 2.25 Å and 2 Zr at 2.13 to 2.26 Å in the perfect crystal.", "r²SCAN": -1.7, "HSE06": -1.73, "PBEsol": -1.57}, {"member": "F_O–Si_Hf(+1)", "note": "The Si has 4 O at 1.62 to 1.71 Å and 1 Zr at 2.93 Å. The site of O that holds F is of kind 3 of 4, which has 2 Hf at 2.04 to 2.13 Å and 1 Zr at 2.17 Å in the perfect crystal.", "r²SCAN": 0.06, "HSE06": 0.06, "PBEsol": 0.06}, {"member": "F_O–Si_Hf(-1)", "note": "The Si has 3 O at 1.73 to 1.80 Å. The site of O that holds F is of kind 2 of 4, which has 2 Hf at 2.13 to 2.25 Å and 2 Zr at 2.13 to 2.26 Å in the perfect crystal.", "r²SCAN": -2.86, "HSE06": -2.89, "PBEsol": -2.52}, {"member": "Ga_Hf–Si_Hf(-1)", "note": "The Si has 4 O at 1.64 to 1.69 Å.", "r²SCAN": -0.38, "HSE06": -0.4, "PBEsol": -0.37}, {"member": "La_Zr–Si_Hf(-1)", "note": "The Si has 4 O at 1.65 to 1.70 Å.", "r²SCAN": -0.42, "HSE06": -0.47, "PBEsol": -0.39}, {"member": "Mg_Hf–Si_Hf(-2)", "note": "The Si has 4 O at 1.60 to 1.69 Å and 1 Zr at 2.92 Å.", "r²SCAN": -0.55, "HSE06": -0.58, "PBEsol": -0.53}, {"member": "N_O–Si_Hf(+3)", "note": "The Si has 4 O at 1.69 to 1.80 Å and 1 N at 1.81 Å. The empty site of O is of kind 3 of 4, which has 2 Hf at 2.04 to 2.13 Å and 1 Zr at 2.17 Å in the perfect crystal.", "r²SCAN": 0.24, "HSE06": 0.24, "PBEsol": 0.22}, {"member": "N_O–Si_Hf(-1)", "note": "The Si has 3 O at 1.64 to 1.74 Å, 1 N at 1.67 Å and 2 Zr at 2.93 to 2.94 Å. The site of O that holds N is of kind 1 of 4, which has 2 Hf at 2.12 to 2.24 Å and 2 Zr at 2.15 to 2.26 Å in the perfect crystal.", "r²SCAN": -0.95, "HSE06": -0.96, "PBEsol": -0.88}, {"member": "Sc_Hf–Si_Hf(-1)", "note": "The Si has 4 O at 1.65 to 1.69 Å.", "r²SCAN": -0.25, "HSE06": -0.25, "PBEsol": -0.25}, {"member": "Si_Hf–H_i(+1)", "note": "The Si has 6 O at 1.77 to 1.88 Å.", "r²SCAN": 0.19, "HSE06": 0.16, "PBEsol": 0.16}, {"member": "Si_Hf–H_i(-1)", "note": "The Si has 1 H at 1.40 Å and 3 O at 1.64 to 1.66 Å.", "r²SCAN": -1.59, "HSE06": -1.64, "PBEsol": -1.5}, {"member": "Si_Hf–O_i(+2)", "note": "The Si has 4 O at 1.63 to 1.74 Å. The empty site of O is of kind 2 of 4, which has 2 Hf at 2.13 to 2.25 Å and 2 Zr at 2.13 to 2.26 Å in the perfect crystal.", "r²SCAN": 0.36, "HSE06": 0.36, "PBEsol": 0.34}, {"member": "Si_Hf–O_i(-2)", "note": "The Si has 4 O at 1.66 to 1.70 Å. The empty site of O is of kind 3 of 4, which has 2 Hf at 2.04 to 2.13 Å and 1 Zr at 2.17 Å in the perfect crystal. The empty site of O is of kind 4 of 4, which has 2 Zr at 2.03 to 2.16 Å and 1 Hf at 2.13 Å in the perfect crystal.", "r²SCAN": -0.59, "HSE06": -0.64, "PBEsol": -0.58}, {"member": "Si_Hf–O_i(0)", "note": "The Si has 6 O at 1.74 to 1.89 Å.", "r²SCAN": -0.15, "HSE06": -0.19, "PBEsol": -0.18}, {"member": "Si_Hf–Si_Hf(0), its first Si", "note": "The Si has 5 O at 1.71 to 1.86 Å.", "r²SCAN": -0.16, "HSE06": -0.2, "PBEsol": -0.15}, {"member": "Si_Hf–Si_Hf(0), its second Si", "note": "The Si has 5 O at 1.70 to 1.87 Å.", "r²SCAN": -0.22, "HSE06": -0.26, "PBEsol": -0.21}, {"member": "Si_Hf–Sr_Hf(-2)", "note": "The Si has 4 O at 1.66 to 1.72 Å.", "r²SCAN": -0.42, "HSE06": -0.45, "PBEsol": -0.41}, {"member": "Si_Hf–Ta_Hf(+1)", "note": "The Si has 4 O at 1.65 to 1.70 Å.", "r²SCAN": -0.05, "HSE06": -0.05, "PBEsol": -0.05}, {"member": "Si_Hf–Ta_Hf(-1)", "note": "The Si has 3 O at 1.73 to 1.79 Å.", "r²SCAN": -2.89, "HSE06": -2.95, "PBEsol": -2.52}, {"member": "Si_Hf–W_Hf(+2)", "note": "The Si has 4 O at 1.65 to 1.69 Å.", "r²SCAN": 0.03, "HSE06": 0.03, "PBEsol": 0.03}, {"member": "Si_Hf–v_O(+2)", "note": "The Si has 4 O at 1.66 to 1.70 Å. The empty site of O is of kind 3 of 4, which has 2 Hf at 2.04 to 2.14 Å and 1 Zr at 2.17 Å in the perfect crystal.", "r²SCAN": -0.02, "HSE06": -0.04, "PBEsol": -0.01}, {"member": "Si_Hf–v_O(-2)", "note": "The Si has 2 O at 1.73 to 1.74 Å, 1 Zr at 2.81 Å and 1 Hf at 2.89 Å. The empty site of O is of kind 3 of 4, which has 2 Hf at 2.04 to 2.13 Å and 1 Zr at 2.17 Å in the perfect crystal.", "r²SCAN": -3.34, "HSE06": -3.35, "PBEsol": -2.89}, {"member": "Si_Hf–v_O(0)", "note": "The Si has 3 O at 1.69 to 1.84 Å and 1 Hf at 2.92 Å. The empty site of O is of kind 3 of 4, which has 2 Hf at 2.04 to 2.13 Å and 1 Zr at 2.17 Å in the perfect crystal.", "r²SCAN": -1.51, "HSE06": -1.48, "PBEsol": -1.29}], "agreement": {"margin": 0.1, "all methods": {"on_each_member's_sign": {"agree": 22, "disagree": 0, "too_close_to_tell": 4}, "on_each_pair's_order": {"agree": 290, "disagree": 0, "too_close_to_tell": 35}}, "HSE06 against r²SCAN": {"on_each_member's_sign": {"agree": 22, "disagree": 0, "too_close_to_tell": 4}, "on_each_pair's_order": {"agree": 292, "disagree": 0, "too_close_to_tell": 33}, "mean_difference": -0.0227, "mean_absolute_difference_as_percent_of_the_mean_size": 3.2, "mean_absolute_difference_in_changes_between_members_as_percent_of_their_mean_size": 2.4}, "PBEsol against r²SCAN": {"on_each_member's_sign": {"agree": 22, "disagree": 0, "too_close_to_tell": 4}, "on_each_pair's_order": {"agree": 290, "disagree": 0, "too_close_to_tell": 35}, "mean_difference": 0.0677, "mean_absolute_difference_as_percent_of_the_mean_size": 9.7, "mean_absolute_difference_in_changes_between_members_as_percent_of_their_mean_size": 11.6}}}]}